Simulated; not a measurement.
{"formula": "RaGdAgS3", "space_group": "C2/m", "property": "effective masses", "method": {"name": "r²SCAN+rVV10 without spin–orbit coupling or phonons, as the bare bands' conductivity masses, averaged over each edge's carriers at 300 K", "program": "The DFT code and BoltzTraP2 26.3.1", "known_error": "We have no test on magnets, whose masses depend strongly on the functional."}, "notes": ["A carrier's mass is the harmonic mean over directions.", "The distance to the next band is the least at one k-point, among the states within 0.1 eV of the edge.", "Spin–orbit coupling on its heavy atoms can change the masses markedly.", "The moments are held in their order, which a real crystal may have lost at 300 K. Another order, even of nearly the same energy, can halve or double a heavy mass.", "Coordinates of k are in the reciprocal axes of the conventional cell.", "The remaining notes are on the crystal's structure and ground state.", "Nearly all the compounds of Ra from which the hull is built are copies of like elements' compounds, so a missing competing phase is likelier than usual.", "The gap in r²SCAN+rVV10 is typically 20 to 30% too narrow, by our tests.", "r²SCAN+rVV10 can choose the wrong magnetic order, or give one to a crystal that really has none."], "caution": "The crystal's structure or ground state is in some doubt; see the notes after the results.", "structure": {"cell": {"a": 17.692, "b": 4.117, "c": 8.652, "beta": 102.72}, "sites": [["Ag", "4i", 0.0182, 0, 0.7084], ["Ra", "4i", 0.3638, 0, 0.9299], ["Gd", "4i", 0.3374, 0, 0.4212], ["S", "2a", 0, 0, 0], ["S", "2d", 0, 0.5, 0.5], ["S", "4i", 0.1748, 0, 0.3702], ["S", "4i", 0.174, 0, 0.7977]], "relaxed_in": "r²SCAN+rVV10", "starting_structure": "a guess, made by putting other elements into another crystal's structure, with its cell estimated from like compounds, by learned potentials and a fit to DFT's volumes"}, "values": {"electron_mass_mₑ": 0.5, "electron_masses_by_direction_mₑ": {"along b": 0.34, "along c": 0.43, "normal to the bc plane": 1.2}, "electron_density_of_states_mass_mₑ": 0.54, "effective_density_of_conduction_states_at_300_K_per_cm3": 1e+19, "conduction_bottom_at": "zone-boundary point k = (1, 0, 0)", "distance_to_the_next_conduction_band_of_its_spin_eV": 0.45, "hole_mass_mₑ": 0.83, "hole_masses_by_direction_mₑ": {"along b": 0.43, "along c": 0.77, "normal to the bc plane": 24}, "hole_density_of_states_mass_mₑ": 1.4, "effective_density_of_valence_states_at_300_K_per_cm3": 4.2e+19, "valence_top_at": "Γ", "distance_to_the_next_valence_band_of_its_spin_eV": 0.39}, "ground_state": {"method": "r²SCAN+rVV10", "program": "dft", "energy_above_hull_meV_per_atom": 16, "magnetic_order": "antiferromagnetic"}, "notes_on_the_results": {"notes": ["The remaining notes are on the crystal's structure and ground state.", "A further run with spin–orbit coupling ended with markedly other moments than the ground state's, which may or may not be the coupling's doing."]}, "run_times": {"this_property": ["r²SCAN+rVV10 single point with band energies, 6 runs (12 atoms, 162 k-points, spin-polarised): from 5.2 min (bands at 50 k-points) to 8.8 min (bands at 225 k-points) on 16 vCPUs (Intel Xeon), summing to 42 min.", "BoltzTraP2, band interpolation and Boltzmann transport (12 atoms, 8 bands, 670 irreducible k-points): 25 s on 4 vCPUs (Intel Xeon).", "Together these used 11 vCPU-hours."]}}